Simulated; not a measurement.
{"material": "Fd-3m TiW(111) [bcc (111)] on Fm-3m CaF₂(111)", "family": "metals on semiconductors and insulators", "design": {"substrate": "CaF2", "film": "TiW", "fit": 1}, "method": "One abrupt interface between two stoichiometric slabs in vacuum, at 0 K, with the film strained to the substrate. Indices are on the axes of each space group's standard setting. Each crystal was relaxed beforehand in r²SCAN+rVV10 in VASP. The learned potential PET-MAD ranked its faces and endings, and with D3 chose the arrangement, and but for magnetic metals and some other magnets set the film's thinning and inner displacements and each slab's far face, which DFT holds as they are. r²SCAN+rVV10 in our DFT code (PAW, 480 eV, dipole correction) relaxed up to 6 Å on each side of the interface, and the same atoms of each slab alone, for up to three pairs of endings. The values are those of the pair with the highest work of separation less the cost of its two cuts, which is the potential's less what the bare slabs gain in DFT. Band edges are those of the unstrained bulk crystals in HSE06, plus any spin–orbit shift from r²SCAN in VASP, lined up by the atoms' potentials in each slab's middle, and followed to the interface along any field there.", "check_against_measurements": {"summary": "The barriers were compared with published measurements on 249 pairs, whatever face was measured and with a pair's two barriers related by its measured gap, and were 0.45 eV off for electrons and 0.53 for holes (root mean square), with the largest misses on wide gaps. Their differences between two substrates under one metal beat predicting none, though for electrons only narrowly without the gaps of over 5 eV, but those between two metals on one substrate didn't: they were 0.44 eV off against 0.38, though 70% of those measured at 0.2 eV or more had the right sign. The works were compared with those of 62 pairs, mostly from liquid drops on ceramics or glass and then raised by 28% (the median by which the solid metals' calculated surface energies exceed their liquids' measured surface tensions), and were 0.76 J/m² too high on average, most of all on nitrides, SiC and diamond, and their differences were worse than predicting none (1.04 against 0.54 J/m²). The dipole is unchecked. Where two metals' barriers were calculated to differ by 0.65 eV or more, the measured difference was typically a third of that, so a ranking of metals is the calculation's, and may not hold in real contacts. The 25 electron barriers that were calculated at 0.6 eV or less, with 1.5 eV or more for holes, were 0.5 eV too low on average. About a fifth of the library was added after this comparison: most of its magnets, ordered alloys and semimetals, every crystal of over 24 atoms, and those with Pr, Nd or a noble gas. Eleven electron barriers with those metals, seven of them Cr's, were then 0.77 eV off, or 0.43 without Cr on BN, which was 2.2 eV too low. Three more were stopped unfinished.", "properties": {"electron barrier": {"bar": "missed, with an error in a change of substrate of 0.63 eV, against a bar of 0.40 and 1.31 for predicting no change", "least_change_taken_as_resolved": "0.65 eV"}, "hole barrier": {"bar": "missed, with an error in a change of substrate of 0.80 eV, against a bar of 0.40 and 1.71 for predicting no change", "least_change_taken_as_resolved": "0.8 eV"}}, "failed": {"a barrier's change between two metals on one substrate": "an error of 0.44 eV, against a bar of 0.40 and 0.38 for predicting no change", "work of separation": "an error in a change of 1.04 J/m², against a bar of 0.45 and 0.54 for predicting no change"}}, "known_limit": "Against measurements of liquid metals on crystals with a gap, this method's works of separation did worse than predicting no change. They are those of ideal, clean faces, and can be many times the measured ones, above all on diamond, SiC and nitrides. Our DFT code often warns that a k-mesh, which is shifted off Γ, lacks the crystal's symmetry. For 107 bulk crystals with that warning, the HSE06 gaps were within 0.1 eV of VASP's. Its effect on the slabs is untested.", "warnings": ["Under this face, TiW's ordered cell has planes with unlike shares of Ti and W, where a random alloy's are alike. So its bare levels and the values belong to this ordering and ending, and needn't be the alloy's.", "TiW is a small ordered cell, which stands for a crystal whose mixed atoms are usually disordered.", "Nothing tests how far the two crystals would react in time, or whether this interface could be grown. Other faces, endings or oxygen contents can give very different values."], "substrate": {"formula": "CaF2", "space_group": "Fm-3m", "lattice_lengths_A": [5.427, 5.427, 5.427], "face": "(111)", "cells_in_the_ending": 1, "outer_planes_before_relaxing": "F, Ca at 0.8 Å, F at 1.6 Å", "on_the_relaxed_bare_face": "each element's outermost atom lies at a depth of 0.0 Å for F and 0.8 Å for Ca", "hse06_gap_eV": 9.49, "r2scan_rvv10_gap_without_spin_orbit_coupling_eV": 7.94, "spin_orbit_coupling_included": false, "bare_ionisation_energy_eV": 9.67, "bare_electron_affinity_eV": 0.18}, "film": {"formula": "TiW", "space_group": "Fd-3m", "lattice_lengths_A": [6.341, 6.341, 6.341], "face": "(111)", "cells_in_the_ending": 1, "outer_planes_before_relaxing": "Ti, W at 0.9 Å, W at 1.8 Å, Ti at 2.7 Å", "on_the_relaxed_bare_face": "each element's outermost atom lies at a depth of 0.0 Å for Ti and 1.0 Å for W", "note": "The lattice lengths are the unstrained crystal's, and the bare levels the strained film's.", "bare_work_function_eV": 3.27}, "fit": "3 cells of TiW(111) on 4 of CaF₂(111), with [11-2] along [10-1], in 51.0 Å² and 120 atoms; the film is strained by −1.2% and −1.2% in the plane and +1.3% along its normal", "values": {"electron_barrier_eV": 2.43, "hole_barrier_eV": 7.07, "work_of_separation_J_per_m2": 0.89, "shortest_distance_across_A": 2.06, "interface_dipole_eV": 0.67}, "standard_errors": {"work_of_separation_J_per_m2": 0.14, "electron_barrier_eV": 0.2, "hole_barrier_eV": 0.2, "interface_dipole_eV": 0.26, "shortest_distance_across_A": 0.01}, "definitions": {"electron_barrier_eV": "The substrate's conduction edge less the Fermi level.", "hole_barrier_eV": "The Fermi level less the substrate's valence edge.", "work_of_separation_J_per_m2": "The energy to part the interface into two relaxed slabs, with the film still strained.", "shortest_distance_across_A": "The shortest distance between an atom of the substrate and one of the film.", "interface_dipole_eV": "How far joining raises the film's levels against the substrate's, from where a common vacuum level puts them.", "standard_errors": "Rough allowances for tied endings, a field in a slab, charge in r²SCAN's bands or a semimetal's gap on the k-mesh. They aren't statistical, and leave out the method's own error."}, "search": ["the learned potential PET-MAD, with D3's dispersion, relaxed 30 placings of 3 pairs of endings, and has a work of separation of 1.34 J/m² for this one", "CaF₂ ends, before relaxing and in one cell of its face, in F, Ca at 0.8 Å, F at 1.6 Å", "TiW ends, before relaxing and in one cell of its face, in Ti, W at 0.9 Å, W at 1.8 Å, Ti at 2.7 Å", "TiW's indices are on its ordered cell's axes, and its (111) is the (111) face of its parent bcc"], "other_endings": ["in the same DFT with TiW ending in Ti, Ti at 0.9 Å, W at 1.8 Å, W at 2.7 Å, which ranks 0.03 J/m² behind: electron barrier 2.03 eV, hole barrier 7.46 eV, dipole +1.18 eV and work of separation 1.17 J/m², with a bare work function of 3.39 eV for TiW and Ti–F nearest across (its joined cell's furthest atom, of Ti, moved 0.62 Å)", "in the same DFT with TiW ending in W, W at 0.9 Å, Ti at 1.8 Å, Ti at 2.7 Å, which ranks 0.58 J/m² behind: electron barrier 2.98 eV, hole barrier 6.51 eV, dipole +1.26 eV and work of separation 0.62 J/m², with a bare work function of 4.42 eV for TiW and W–F nearest across (its joined cell's furthest atom, of F, moved 0.59 Å)", "another pair of endings ties with the first, in this ranking or in the potential's alone, so its values could have come first"], "bonding": "shortest distance across 2.06 Å (Ti–F, the film's atom first); contacts within 1.17 times their covalent radii and 0.7 Å of both atoms' shortest: Ti–F 5.9 per nm² at 2.06 Å, W–Ca 2.0 per nm² at 3.79 Å", "structure": {"cell_A": [[7.675, 0.0, 0.0], [-3.837, 6.647, 0.0], [0.0, 0.0, 46.08]], "symbols": "F Ca F F Ca F F Ca F F Ca F F Ca F F Ca F F Ca F F Ca F F Ca F F Ca F F Ca F F Ca F F Ca F F Ca F F Ca F F Ca F F Ca F F Ca F F Ca F F Ca F F Ca F F Ca F F Ca F F Ca F Ti W W Ti Ti W W Ti Ti W W Ti Ti W W Ti Ti W W Ti Ti W W Ti Ti W W Ti Ti W W Ti Ti W W Ti Ti W W Ti Ti W W Ti Ti W W Ti", "substrate_atoms": 72, "positions_from_the_learned_potential_A": [[0.0, 0.0, 6.56], [1.92, 1.11, 7.37], [0.0, 2.22, 8.16], [1.92, 1.11, 9.71], [-0.0, 2.21, 10.49], [3.84, 6.64, 11.28], [0.0, 2.22, 12.85], [0.0, 0.0, 13.63], [1.92, 1.11, 14.42], [0.0, 0.0, 15.98], [1.92, 1.11, 16.77], [0.0, 2.22, 17.55], [1.92, 1.11, 19.17], [-0.0, 2.21, 19.85], [3.84, 6.63, 20.75], [-0.0, 2.21, 22.32], [-3.77, 6.56, 23.02], [1.92, 1.11, 23.99], [-1.91, 3.33, 6.56], [0.0, 4.43, 7.37], [-1.91, 5.54, 8.16], [0.0, 4.43, 9.71], [-1.92, 5.54, 10.49], [5.76, 3.32, 11.28], [-1.92, 5.54, 12.85], [-1.92, 3.32, 13.63], [0.0, 4.43, 14.42], [-1.92, 3.32, 15.98], [-0.0, 4.43, 16.77], [-1.92, 5.54, 17.55], [0.0, 4.43, 19.17], [-1.91, 5.54, 19.85], [-1.92, 3.32, 20.74], [-1.91, 5.55, 22.31], [-1.92, 3.33, 23.02], [-0.12, 4.59, 23.88], [3.84, 0.0, 6.56], [5.76, 1.11, 7.37], [3.84, 2.22, 8.16], [5.76, 1.11, 9.71], [3.83, 2.21, 10.49], [0.0, 6.64, 11.28], [3.84, 2.22, 12.85], [3.84, -0.0, 13.63], [5.76, 1.11, 14.42], [3.84, -0.0, 15.98], [5.76, 1.11, 16.77], [3.84, 2.22, 17.55], [5.76, 1.11, 19.17], [3.84, 2.22, 19.85], [3.85, 0.01, 20.75], [3.83, 2.22, 22.31], [3.88, 0.11, 23.02], [5.94, 1.14, 23.88], [1.92, 3.33, 6.56], [3.84, 4.43, 7.37], [1.92, 5.54, 8.16], [3.84, 4.43, 9.71], [1.92, 5.54, 10.49], [1.92, 3.32, 11.28], [1.92, 5.54, 12.85], [1.92, 3.32, 13.63], [3.84, 4.43, 14.42], [1.92, 3.32, 15.98], [3.84, 4.43, 16.77], [1.92, 5.54, 17.55], [3.84, 4.43, 19.17], [1.92, 5.54, 19.86], [1.9, 3.33, 20.75], [1.92, 5.54, 22.35], [1.81, 3.32, 23.03], [3.76, 4.25, 23.87], [3.2, 3.33, 39.52], [0.65, 3.32, 38.5], [1.93, 1.11, 37.79], [3.2, 3.33, 36.8], [0.64, 3.33, 35.85], [1.92, 1.11, 34.94], [3.2, 3.33, 34.02], [0.64, 3.33, 33.1], [1.92, 1.11, 32.17], [3.2, 3.33, 31.24], [0.66, 3.31, 30.32], [1.92, 1.11, 29.32], [3.21, 3.33, 28.48], [0.71, 3.25, 27.49], [1.92, 1.11, 26.46], [6.66, 1.18, 25.78], [-0.63, 5.54, 39.52], [-3.19, 5.54, 38.5], [-1.91, 3.32, 37.79], [-0.63, 5.54, 36.8], [-3.19, 5.54, 35.85], [-1.91, 3.33, 34.94], [-0.64, 5.54, 34.02], [-3.19, 5.54, 33.1], [-1.91, 3.33, 32.17], [-0.64, 5.54, 31.24], [-3.19, 5.56, 30.32], [-1.91, 3.32, 29.47], [-0.64, 5.54, 28.47], [-3.16, 5.63, 27.49], [-1.91, 3.33, 26.89], [3.45, 3.61, 25.79], [-0.63, 1.11, 39.52], [4.49, 1.11, 38.5], [1.93, 5.54, 37.79], [-0.63, 1.11, 36.8], [4.48, 1.11, 35.85], [1.92, 5.54, 34.94], [-0.64, 1.11, 34.02], [4.48, 1.11, 33.1], [1.92, 5.54, 32.17], [-0.64, 1.11, 31.24], [4.46, 1.11, 30.32], [1.92, 5.54, 29.41], [-0.64, 1.12, 28.47], [4.39, 1.09, 27.5], [1.92, 5.53, 26.81], [-0.5, 5.19, 25.79]], "relaxed_positions_A": [[0.0, 0.0, 6.56], [1.92, 1.11, 7.37], [0.0, 2.22, 8.16], [1.92, 1.11, 9.71], [-0.0, 2.21, 10.49], [3.84, 6.64, 11.28], [0.0, 2.22, 12.85], [0.0, 0.0, 13.63], [1.92, 1.11, 14.42], [0.0, 0.0, 15.98], [1.92, 1.11, 16.77], [0.0, 2.22, 17.55], [1.92, 1.11, 19.11], [-0.01, 2.22, 19.89], [3.84, 6.66, 20.7], [-0.13, 2.36, 22.22], [-3.74, 6.51, 22.98], [1.92, 1.11, 23.18], [-1.91, 3.33, 6.56], [0.0, 4.43, 7.37], [-1.91, 5.54, 8.16], [0.0, 4.43, 9.71], [-1.92, 5.54, 10.49], [5.76, 3.32, 11.28], [-1.92, 5.54, 12.85], [-1.92, 3.32, 13.63], [0.0, 4.43, 14.42], [-1.92, 3.32, 15.98], [0.0, 4.43, 16.77], [-1.92, 5.54, 17.55], [0.03, 4.45, 19.11], [-1.92, 5.52, 19.89], [-1.92, 3.32, 20.53], [-1.98, 5.35, 22.22], [-1.92, 3.32, 23.18], [-0.13, 4.71, 23.93], [3.84, 0.0, 6.56], [5.76, 1.11, 7.37], [3.84, 2.22, 8.16], [5.76, 1.11, 9.71], [3.83, 2.21, 10.49], [0.0, 6.64, 11.28], [3.84, 2.22, 12.85], [3.84, 0.0, 13.63], [5.76, 1.11, 14.42], [3.84, 0.0, 15.98], [5.76, 1.11, 16.77], [3.84, 2.22, 17.55], [5.75, 1.07, 19.11], [3.85, 2.23, 19.89], [3.82, -0.0, 20.71], [4.03, 2.26, 22.22], [3.91, 0.15, 22.99], [6.07, 1.08, 23.93], [1.92, 3.33, 6.56], [3.84, 4.43, 7.37], [1.92, 5.54, 8.16], [3.84, 4.43, 9.71], [1.92, 5.54, 10.49], [1.92, 3.32, 11.28], [1.92, 5.54, 12.85], [1.92, 3.32, 13.63], [3.84, 4.43, 14.42], [1.92, 3.32, 15.98], [3.84, 4.43, 16.77], [1.92, 5.54, 17.55], [3.81, 4.45, 19.11], [1.92, 5.54, 19.88], [1.93, 3.31, 20.71], [1.92, 5.54, 22.26], [1.75, 3.31, 22.98], [3.66, 4.18, 23.93], [3.2, 3.32, 39.68], [0.64, 3.31, 38.66], [1.92, 1.1, 37.95], [3.2, 3.32, 36.96], [0.64, 3.32, 36.01], [1.92, 1.1, 35.1], [3.2, 3.32, 34.19], [0.64, 3.32, 33.26], [1.92, 1.1, 32.33], [3.2, 3.32, 31.4], [0.65, 3.3, 30.48], [1.92, 1.1, 29.48], [3.21, 3.33, 28.61], [0.67, 3.28, 27.64], [1.92, 1.11, 26.82], [6.71, 1.13, 25.89], [-0.64, 5.53, 39.68], [-3.19, 5.53, 38.66], [-1.92, 3.31, 37.95], [-0.64, 5.53, 36.96], [-3.2, 5.53, 36.01], [-1.92, 3.32, 35.1], [-0.64, 5.53, 34.19], [-3.2, 5.53, 33.26], [-1.92, 3.32, 32.33], [-0.64, 5.53, 31.4], [-3.19, 5.55, 30.48], [-1.92, 3.32, 29.6], [-0.63, 5.52, 28.61], [-3.17, 5.58, 27.64], [-1.92, 3.32, 26.97], [3.38, 3.6, 25.88], [-0.64, 1.1, 39.68], [4.48, 1.1, 38.66], [1.92, 5.53, 37.95], [-0.64, 1.1, 36.96], [4.48, 1.1, 36.01], [1.92, 5.53, 35.1], [-0.64, 1.1, 34.19], [4.48, 1.1, 33.26], [1.92, 5.53, 32.33], [-0.64, 1.1, 31.4], [4.46, 1.1, 30.48], [1.92, 5.53, 29.58], [-0.66, 1.11, 28.61], [4.43, 1.11, 27.64], [1.92, 5.54, 26.99], [-0.5, 5.25, 25.89]], "largest_force_eV_per_A": 0.067}, "run_times": ["structure search with the learned potential PET-MAD and D3 (120 atoms): 237 s on 16 vCPUs (AMD EPYC).", "r²SCAN+rVV10 potentials and edges of a bulk crystal in our DFT code (3 atoms): 9 s on 16 vCPUs (Intel Xeon).", "HSE06 band edges of a bulk crystal in our DFT code (3 atoms): 5 s on 16 vCPUs (Intel Xeon).", "r²SCAN+rVV10 relaxation of a slab in our DFT code, 7 runs (48 to 120 atoms): 94 to 1,751 s each on 16 vCPUs (Intel Xeon).", "r²SCAN+rVV10 single point of a slab in our DFT code, 3 runs (120 atoms): 187 to 300 s each on 60 vCPUs (Intel Xeon).", "r²SCAN+rVV10 single point of a slab in our DFT code, 4 runs (48 to 72 atoms): 61 to 177 s each on 16 vCPUs (AMD EPYC, Intel Xeon)."]}